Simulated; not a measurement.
{"reaction": "Hf(CH3O)(MeCp)2(CH3) + cyclo[CH2SiH2CH2SiH2] → Hf(CH2SiH2CH2SiH2CH3)(CH3O)(MeCp)2", "site": "cyclo[CH2SiH2CH2SiH2] stands for a carbosilane ring of two Si. The surface is a low-k SiOCH.", "what": "Exchange, which opens the ring. It breaks Hf–C and Si–C, and makes Hf–C and Si–C.", "abbreviations": {"MeCp": "methylcyclopentadienyl, C6H7"}, "about": "In area-selective deposition, unwanted growth often starts at a few sites or flaws of the surface that should stay bare. This is one first reaction at such a site, of a precursor, a fragment of one, an inhibitor, a co-reactant or a by-product. The second reactant is a small molecule that stands for one site of a surface, and its other groups only cap the bonds that would go on into the solid. It's free in the gas, so it lacks the solid's stiffness, crowding and neighbouring sites, and a cap that bends round and binds can set a value or a trend. Each molecule is taken as a monomer, though some dimerise, as many of Al's do. The entropies and rates are those of two free molecules, so they don't give a chance of sticking to a surface. The reaction was listed by rule, so the same pair may react faster in another way, and its molecules may never have been made. A complex may be held by a cap, and needn't be the lowest. Formulas show which atoms were joined at the start, and no multiple bonds.", "method": {"program": "PySCF 2.15.1, in Gaussian basis sets with density fitting. Elements beyond Kr have scalar-relativistic core potentials, and lighter ones no relativity.", "search": "The learned potential OrbMol-v2 searched each molecule's shapes, conformers and spins. It sought the path from random guesses with the bonds half made, and by drawing the free molecules together, and followed each saddle down on both sides. Isomers of one complex are taken to interconvert freely.", "structures": "The lowest few forms of each molecule and the lowest path's saddles were relaxed in ωB97X-D3(BJ), in def2-TZVP with def2-SVP on C and H. So were that path's intermediates, and the reactants' complex and the deepest one where the potential binds them by over 34 kJ/mol, in one whole spin. That functional also gave the harmonic vibrations (by finite differences), the dipoles, the Mayer bond orders and the Hirshfeld charges, whose free atoms are spherical, spin-restricted Hartree–Fock ones.", "energies": "Single points on those structures in def2-TZVPD, with no counterpoise correction. ωB97M-V is the main method, and each molecule has the spin that is lowest in it. Open shells are unrestricted, and so is a singlet saddle, pair's complex or molecule with a partly filled d shell, where ωB97X-D3(BJ) finds that lower. Those states were tested for stability only in that functional, from which the others start. The d⁰ molecules of Cr, Ru and Os were tested too, unless a doubt says otherwise, but are taken as open shells only where all four functionals prefer that by 8 kJ/mol or more, since exact exchange favours it. Other singlet molecules are restricted and untested. r²SCAN has no exact exchange, and usually puts barriers too low. Spin–orbit coupling is left out, but for the levels of free O, OH and halogen atoms, which are from separate first-order PBE0 runs in our DFT code.", "thermal_terms": "Ideal gases at 1 bar, of rigid rotors with unscaled harmonic vibrations, each in one conformer. The entropy of modes under about 100 cm⁻¹ is damped by Grimme's formula. All the methods share these terms.", "rates": "Transition-state theory from the free reactants over each saddle, with Eckart's tunnelling. That is in series with their meeting, as hard spheres 5 Å across, and with the products' parting, by detailed balance with such a meeting (or for a single product, with its falling apart at kT/h). They're forward rates, in the limit of high pressure, with any complex in a steady state. An error of 10 kJ/mol changes one eightfold at 300 °C. The shared entropies' error can be tenfold too, and isn't in the spread."}, "known_errors": ["Against measurements on small molecules, ωB97M-V missed three of our five marks. Its reaction enthalpies are off by 7 kJ/mol on average (8%) in 27 cases with no transition metal, which passed, and by 20 (24%) in 14 with one, which missed. Its 16 rates of abstraction are off threefold on average, which passed. Its 12 other rates are off twentyfold, and their changes between like cases by 106%, which missed. The worst are its only two of transition metals: Ti(NMe2)4 with NH3 is ten million times too slow, for no known reason, and Fe(CO)4 with H2, which changes spin, 20,000 times too fast. Its 20 activation energies are off by 7 kJ/mol (42%), which missed. In that order CCSD(T), which lacks that Ti case, is off by 6%, 16%, elevenfold, eightfold and 21%. Four more cases have no calculated rate. Nearly all the rates are of silanes and germanes, and none is of Mo, W, Ru, Rh or Ir, nor of an exchange between centres, a silylation, an addition to an oxo or a transfer of O.", "In 47 random cases with a rate, most of them small, a separate search from other random starts gave one over ten times higher in 1 (2%), by 300,000 times, and over ten times lower in 2.", "DFT refines only the potential's lowest saddle for a stage, unless that fails. ", "No site's model was checked against a measurement on a surface. So a small difference between two sites may be chance."], "molecules": {"Hf(CH3O)(MeCp)2(CH3)": {"spin": "singlet", "reacting_bonds": ["Hf–C 2.27 Å, order 1.07"], "charges_e": ["Hf +0.56"], "dipole_D": 1.67, "symmetry_number": 1}, "cyclo[CH2SiH2CH2SiH2]": {"spin": "singlet", "reacting_bonds": ["Si–C 1.89 Å, order 1.03"], "charges_e": ["Si +0.34"], "dipole_D": 0.4, "symmetry_number": 2}, "Hf(CH2SiH2CH2SiH2CH3)(CH3O)(MeCp)2": {"spin": "singlet", "reacting_bonds": ["Hf–C 2.27 Å, order 0.93", "Si–C 1.87 Å, order 1.11"], "charges_e": ["Hf +0.56", "Si +0.33"], "dipole_D": 2.78, "symmetry_number": 1}}, "the_parted_bond_in_the_product": "Hf–C 6.09 Å, order 0.00", "reaction_enthalpy_at_298_K_kJ_mol": {"ωB97M-V": -111.2, "PW6B95-D3(BJ)": -108.1, "PBE0-D3(BJ)": -109.7, "r²SCAN-D4": -106.3, "range": "4.9 kJ/mol, 5% of their mean size", "signs": "agree"}, "of_which_zero_point_kJ_mol": 9.6, "reaction_entropy_at_298_K_J_mol_K": -186.0, "ωB97M-V_reaction_free_energy_at_1_bar_kJ_mol": {"100 °C": -41.0, "200 °C": -21.2, "300 °C": -1.5, "400 °C": 18.2}, "paths": [{"whole_spin": "singlet", "tries": 224, "path": "The lowest found. A lower one may exist.", "stages": [{"saddle_between": "the reactants' complex and the product, by descents on the potential, whose saddle is like this one", "imaginary_mode_cm-1": "180i", "enthalpy_over_the_free_reactants_at_298_K_kJ_mol": {"ωB97M-V": 170.1, "PW6B95-D3(BJ)": 149.5, "PBE0-D3(BJ)": 166.0, "r²SCAN-D4": 172.9, "range": "23.4 kJ/mol, 14% of their mean size", "signs": "agree"}, "of_which_zero_point_kJ_mol": 14.1, "entropy_at_298_K_J_mol_K": -228.1, "parting": ["Hf–C 2.58 Å, order 0.55", "Si–C 2.01 Å, order 0.76"], "forming": ["Hf–C 2.55 Å, order 0.42", "Si–C 2.19 Å, order 0.53"], "other_bonds_between_the_two": ["Hf–H 2.30 Å, order 0.17", "Hf–Si 3.08 Å, order 0.19"], "charge_on_the_first_reactants_atoms_e": 0.2, "structure_Å": "Hf 0.00 0.00 0.00; C 0.57 -2.09 1.40; H 1.11 -1.24 1.85; H 1.31 -2.69 0.86; H 0.28 -2.66 2.29; C 3.28 -0.19 1.73; H 3.33 -1.27 1.89; H 2.78 0.26 2.61; H 4.31 0.20 1.71; C 2.57 0.15 0.45; C 2.39 -0.70 -0.67; H 2.66 -1.76 -0.71; C 1.86 0.06 -1.74; H 1.62 -0.32 -2.73; C 1.68 1.38 -1.28; H 1.25 2.21 -1.84; C 2.11 1.43 0.07; H 2.13 2.32 0.70; C -2.92 2.15 -0.28; H -2.40 2.79 -1.00; H -3.68 2.75 0.25; H -3.43 1.35 -0.84; C -1.96 1.56 0.70; C -2.11 0.34 1.39; H -2.96 -0.34 1.30; C -1.03 0.21 2.32; H -0.89 -0.61 3.02; C -0.17 1.30 2.13; H 0.75 1.49 2.68; C -0.73 2.13 1.11; H -0.32 3.07 0.74; C -1.00 0.63 -2.98; H -0.17 1.24 -3.39; H -1.94 1.07 -3.37; H -0.91 -0.39 -3.41; O -1.01 0.64 -1.60; C -0.86 -2.10 -1.16; H 0.10 -1.71 -1.54; H -1.67 -1.73 -1.79; Si -1.43 -2.64 0.69; H -1.90 -2.30 2.07; H -2.84 -2.72 0.10; C -0.91 -4.44 0.43; H -1.74 -5.14 0.60; H -0.02 -4.77 0.97; Si -0.59 -3.98 -1.34; H 0.81 -4.23 -1.80; H -1.52 -4.58 -2.34"}]}], "rates": {"°C": [100, 200, 300, 400], "log10_rate_constant_cm3_per_molecule_and_s": {"ωB97M-V": [-42.1, -36.8, -33.4, -30.9], "PW6B95-D3(BJ)": [-39.2, -34.6, -31.5, -29.3], "PBE0-D3(BJ)": [-41.5, -36.4, -33.0, -30.6], "r²SCAN-D4": [-42.5, -37.1, -33.6, -31.1], "range": [3.3, 2.5, 2.1, 1.8]}, "ωB97M-V_log10_chance_per_collision": [-32.5, -27.3, -23.9, -21.4], "ωB97M-V_limited_at_300_°C_by": "a saddle", "ωB97M-V_tunnelling_factor_at_the_highest_saddle": [1.0, 1.0, 1.0, 1.0]}, "run_times": ["search over shapes, conformers and spins, with the learned potential OrbMol-v2, 2 runs (36 to 48 atoms): 297 to 368 s each on 16 vCPUs (AMD EPYC, Intel Xeon).", "ωB97X-D3(BJ) relaxations and vibrations, and single points in four functionals, in PySCF (36 atoms): 8,254 s on 16 vCPUs (AMD EPYC).", "search over shapes, conformers and spins, with the learned potential OrbMol-v2 (12 atoms): 24 s on 4 vCPUs (AMD EPYC).", "ωB97X-D3(BJ) relaxations and vibrations, and single points in four functionals, in PySCF (12 atoms): 348 s on 4 vCPUs (AMD EPYC).", "ωB97X-D3(BJ) relaxations and vibrations, and single points in four functionals, in PySCF (48 atoms): 15,801 s on 32 vCPUs (AMD EPYC).", "search for a reaction's path, with the learned potential OrbMol-v2 (48 atoms): 5,562 s on 16 vCPUs (AMD EPYC).", "ωB97X-D3(BJ) saddle search and vibrations, and single points in four functionals, in PySCF (48 atoms): 13,277 s on 32 vCPUs (AMD EPYC).", "search for a reaction's path, with the learned potential OrbMol-v2 (48 atoms): 1,913 s on 32 vCPUs (Intel Xeon)."]}